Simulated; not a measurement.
{"series": "Reactions with Si2H6 in the gas: silylation, by its Si–SiH3, at a precursor's N(CH3)2", "what_changes": "the precursor, which may be a fragment of one or the product of its earlier exchanges, and may never have been made", "about": "These values are gathered from the members' own records, and the series may have further members that aren't given here. A pair of members is compared in the methods that have both. The methods disagree on it if two put it in opposite orders, each by more than any stated margin, and it's otherwise too close to tell if one is within that margin. Signs are counted likewise. A percentage is null where the mean size is within the margin. Agreement between methods doesn't show that they're right.", "quantities": [{"quantity": "the reaction's enthalpy at 298 K, in kJ/mol", "methods_and_checks": ["Single points in def2-TZVPD in PySCF, on ωB97X-D3(BJ) structures (or in a few cases ωB97X-V's) that the learned potential OrbMol-v2 proposed, with harmonic thermal terms. Each is one reaction of free molecules in the gas, which was listed by rule, and the pair may react faster in another way. Against measurements on small molecules, ωB97M-V missed three of our five marks. Its reaction enthalpies are off by 7 kJ/mol on average (8%) in 27 cases with no transition metal, which passed, and by 20 (24%) in 14 with one, which missed. Its 16 rates of abstraction are off threefold on average, which passed. Its 12 other rates are off twentyfold, and their changes between like cases by 106%, which missed. The worst are its only two of transition metals: Ti(NMe2)4 with NH3 is ten million times too slow, for no known reason, and Fe(CO)4 with H2, which changes spin, 20,000 times too fast. Its 20 activation energies are off by 7 kJ/mol (42%), which missed. In that order CCSD(T), which lacks that Ti case, is off by 6%, 16%, elevenfold, eightfold and 21%. Four more cases have no calculated rate. Nearly all the rates are of silanes and germanes, and none is of Mo, W, Ru, Rh or Ir, nor of an exchange between centres, a silylation, an addition to an oxo or a transfer of O."], "members": [{"member": "Al(N(CH3)2)3 + Si2H6 → Al(N(CH3)2)2(SiH3) + SiH3N(CH3)2", "ωB97M-V": 27.2, "PW6B95-D3(BJ)": 26.7, "PBE0-D3(BJ)": 24.6, "r²SCAN-D4": 29.7}, {"member": "Hf(N(CH3)2)3Cp + Si2H6 → Hf(N(CH3)2)2(SiH3)Cp + SiH3N(CH3)2 (Cp is cyclopentadienyl, C5H5)", "ωB97M-V": 22.5, "PW6B95-D3(BJ)": 22.9, "PBE0-D3(BJ)": 24.7, "r²SCAN-D4": 30.7}, {"member": "Hf(N(CH3)2)4 + Si2H6 → Hf(N(CH3)2)3(SiH3) + SiH3N(CH3)2", "ωB97M-V": 32.0, "PW6B95-D3(BJ)": 31.8, "PBE0-D3(BJ)": 35.7, "r²SCAN-D4": 37.9}, {"member": "Mo((CH3)3CN)2(N(CH3)2)2 + Si2H6 → Mo((CH3)3CN)2(N(CH3)2)(SiH3) + SiH3N(CH3)2", "ωB97M-V": -30.3, "PW6B95-D3(BJ)": -20.8, "PBE0-D3(BJ)": -14.3, "r²SCAN-D4": -7.4}, {"member": "Mo(N(CH3)2)4 + Si2H6 → Mo(N(CH3)2)3(SiH3) + SiH3N(CH3)2 (Mo(N(CH3)2)3(SiH3) as a triplet)", "note": "Its own record has doubts.", "ωB97M-V": 4.3, "PW6B95-D3(BJ)": 10.8, "PBE0-D3(BJ)": 6.2, "r²SCAN-D4": 1.9}, {"member": "Nb((CH3)3CN)(N(CH3)2)3 + Si2H6 → Nb((CH3)3CN)(N(CH3)2)2(SiH3) + SiH3N(CH3)2", "ωB97M-V": 18.4, "PW6B95-D3(BJ)": 24.0, "PBE0-D3(BJ)": 24.6, "r²SCAN-D4": 29.7}, {"member": "Nb(N(CH3)2)5 + Si2H6 → Nb(N(CH3)2)4(SiH3) + SiH3N(CH3)2", "ωB97M-V": -1.3, "PW6B95-D3(BJ)": 5.1, "PBE0-D3(BJ)": 2.7, "r²SCAN-D4": 12.5}, {"member": "Sb(N(CH3)2)3 + Si2H6 → Sb(N(CH3)2)2(SiH3) + SiH3N(CH3)2", "ωB97M-V": -48.0, "PW6B95-D3(BJ)": -45.3, "PBE0-D3(BJ)": -43.5, "r²SCAN-D4": -39.4}, {"member": "Si(CH3)3(N(CH3)2) + Si2H6 → CH3Si(CH3)2SiH3 + SiH3N(CH3)2", "ωB97M-V": 16.5, "PW6B95-D3(BJ)": 13.7, "PBE0-D3(BJ)": 13.9, "r²SCAN-D4": 16.0}, {"member": "SiH(N(CH3)2)3 + Si2H6 → CH3N(CH3)SiH(SiH3)N(CH3)CH3 + SiH3N(CH3)2", "ωB97M-V": 36.2, "PW6B95-D3(BJ)": 31.9, "PBE0-D3(BJ)": 32.9, "r²SCAN-D4": 34.9}, {"member": "Sn(N(CH3)2)4 + Si2H6 → Sn(N(CH3)2)3(SiH3) + SiH3N(CH3)2", "ωB97M-V": -69.5, "PW6B95-D3(BJ)": -68.9, "PBE0-D3(BJ)": -67.4, "r²SCAN-D4": -67.0}, {"member": "Ta((CH3)3CN)(N(CH3)2)3 + Si2H6 → Ta((CH3)3CN)(N(CH3)2)2(SiH3) + SiH3N(CH3)2", "ωB97M-V": 27.4, "PW6B95-D3(BJ)": 31.9, "PBE0-D3(BJ)": 31.4, "r²SCAN-D4": 35.2}, {"member": "Ta(N(CH3)2)5 + Si2H6 → Ta(N(CH3)2)4(SiH3) + SiH3N(CH3)2", "ωB97M-V": 13.4, "PW6B95-D3(BJ)": 17.1, "PBE0-D3(BJ)": 14.8, "r²SCAN-D4": 21.9}, {"member": "Ti(N(CH3)2)2Cl2 + Si2H6 → Ti(N(CH3)2)(SiH3)Cl2 + SiH3N(CH3)2", "ωB97M-V": 57.0, "PW6B95-D3(BJ)": 66.2, "PBE0-D3(BJ)": 70.8, "r²SCAN-D4": 79.3}, {"member": "Ti(N(CH3)2)3Cp + Si2H6 → Ti(N(CH3)2)2(SiH3)Cp + SiH3N(CH3)2 (Cp is cyclopentadienyl, C5H5)", "ωB97M-V": 0.1, "PW6B95-D3(BJ)": 5.7, "PBE0-D3(BJ)": 9.4, "r²SCAN-D4": 20.9}, {"member": "Ti(N(CH3)2)4 + Si2H6 → Ti(N(CH3)2)3(SiH3) + SiH3N(CH3)2", "note": "Its own record has doubts.", "ωB97M-V": 26.0, "PW6B95-D3(BJ)": 27.6, "PBE0-D3(BJ)": 34.4, "r²SCAN-D4": 39.4}, {"member": "V(N(CH3)2)4 + Si2H6 → V(N(CH3)2)3(SiH3) + SiH3N(CH3)2", "ωB97M-V": 27.1, "PW6B95-D3(BJ)": 32.2, "PBE0-D3(BJ)": 35.6, "r²SCAN-D4": 40.8}, {"member": "W((CH3)3CN)2(N(CH3)2)2 + Si2H6 → W((CH3)3CN)2(N(CH3)2)(SiH3) + SiH3N(CH3)2", "ωB97M-V": -12.5, "PW6B95-D3(BJ)": -5.3, "PBE0-D3(BJ)": -0.6, "r²SCAN-D4": 3.4}, {"member": "Zr(N(CH3)2)4 + Si2H6 → Zr(N(CH3)2)3(SiH3) + SiH3N(CH3)2", "ωB97M-V": 28.0, "PW6B95-D3(BJ)": 28.5, "PBE0-D3(BJ)": 32.9, "r²SCAN-D4": 35.6}], "agreement": {"margin": 4.0, "all methods": {"on_each_member's_sign": {"agree": 15, "disagree": 0, "too_close_to_tell": 4}, "on_each_pair's_order": {"agree": 136, "disagree": 6, "too_close_to_tell": 29}}, "PW6B95-D3(BJ) against ωB97M-V": {"on_each_member's_sign": {"agree": 17, "disagree": 0, "too_close_to_tell": 2}, "on_each_pair's_order": {"agree": 145, "disagree": 0, "too_close_to_tell": 26}, "mean_difference": 3.23, "mean_absolute_difference_as_percent_of_the_mean_size": 15.5, "mean_absolute_difference_in_changes_between_members_as_percent_of_their_mean_size": 13.7}, "PBE0-D3(BJ) against ωB97M-V": {"on_each_member's_sign": {"agree": 16, "disagree": 0, "too_close_to_tell": 3}, "on_each_pair's_order": {"agree": 143, "disagree": 0, "too_close_to_tell": 28}, "mean_difference": 4.96, "mean_absolute_difference_as_percent_of_the_mean_size": 22.4, "mean_absolute_difference_in_changes_between_members_as_percent_of_their_mean_size": 18.5}, "r²SCAN-D4 against ωB97M-V": {"on_each_member's_sign": {"agree": 15, "disagree": 0, "too_close_to_tell": 4}, "on_each_pair's_order": {"agree": 139, "disagree": 5, "too_close_to_tell": 27}, "mean_difference": 9.55, "mean_absolute_difference_as_percent_of_the_mean_size": 38.2, "mean_absolute_difference_in_changes_between_members_as_percent_of_their_mean_size": 26.7}}}, {"quantity": "the enthalpy of the fastest path's highest saddle over the free reactants at 298 K, in kJ/mol", "methods_and_checks": ["Single points in def2-TZVPD in PySCF, on ωB97X-D3(BJ) structures (or in a few cases ωB97X-V's) that the learned potential OrbMol-v2 proposed, with harmonic thermal terms. Each is one reaction of free molecules in the gas, which was listed by rule, and the pair may react faster in another way. Against measurements on small molecules, ωB97M-V missed three of our five marks. Its reaction enthalpies are off by 7 kJ/mol on average (8%) in 27 cases with no transition metal, which passed, and by 20 (24%) in 14 with one, which missed. Its 16 rates of abstraction are off threefold on average, which passed. Its 12 other rates are off twentyfold, and their changes between like cases by 106%, which missed. The worst are its only two of transition metals: Ti(NMe2)4 with NH3 is ten million times too slow, for no known reason, and Fe(CO)4 with H2, which changes spin, 20,000 times too fast. Its 20 activation energies are off by 7 kJ/mol (42%), which missed. In that order CCSD(T), which lacks that Ti case, is off by 6%, 16%, elevenfold, eightfold and 21%. Four more cases have no calculated rate. Nearly all the rates are of silanes and germanes, and none is of Mo, W, Ru, Rh or Ir, nor of an exchange between centres, a silylation, an addition to an oxo or a transfer of O."], "members": [{"member": "Al(N(CH3)2)3 + Si2H6 → Al(N(CH3)2)2(SiH3) + SiH3N(CH3)2", "ωB97M-V": 50.3, "PW6B95-D3(BJ)": 39.9, "PBE0-D3(BJ)": 36.4, "r²SCAN-D4": 42.9}, {"member": "Hf(N(CH3)2)3Cp + Si2H6 → Hf(N(CH3)2)2(SiH3)Cp + SiH3N(CH3)2 (Cp is cyclopentadienyl, C5H5)", "ωB97M-V": 72.4, "PW6B95-D3(BJ)": 53.1, "PBE0-D3(BJ)": 70.5, "r²SCAN-D4": 81.6}, {"member": "Hf(N(CH3)2)4 + Si2H6 → Hf(N(CH3)2)3(SiH3) + SiH3N(CH3)2", "ωB97M-V": 42.4, "PW6B95-D3(BJ)": 27.6, "PBE0-D3(BJ)": 40.4, "r²SCAN-D4": 47.3}, {"member": "Mo((CH3)3CN)2(N(CH3)2)2 + Si2H6 → Mo((CH3)3CN)2(N(CH3)2)(SiH3) + SiH3N(CH3)2", "ωB97M-V": 65.2, "PW6B95-D3(BJ)": 51.2, "PBE0-D3(BJ)": 57.7, "r²SCAN-D4": 67.5}, {"member": "Nb((CH3)3CN)(N(CH3)2)3 + Si2H6 → Nb((CH3)3CN)(N(CH3)2)2(SiH3) + SiH3N(CH3)2", "ωB97M-V": 46.1, "PW6B95-D3(BJ)": 32.8, "PBE0-D3(BJ)": 38.7, "r²SCAN-D4": 48.7}, {"member": "Nb(N(CH3)2)5 + Si2H6 → Nb(N(CH3)2)4(SiH3) + SiH3N(CH3)2", "ωB97M-V": 102.4, "PW6B95-D3(BJ)": 80.3, "PBE0-D3(BJ)": 101.1, "r²SCAN-D4": 108.8}, {"member": "Sc(N(CH3)2)3 + Si2H6 → Sc(N(CH3)2)2(SiH3) + SiH3N(CH3)2", "note": "Its own record has doubts.", "ωB97M-V": -13.1, "PW6B95-D3(BJ)": -21.0, "PBE0-D3(BJ)": -21.8, "r²SCAN-D4": -18.4}, {"member": "Si(CH3)3(N(CH3)2) + Si2H6 → CH3Si(CH3)2SiH3 + SiH3N(CH3)2", "ωB97M-V": 170.6, "PW6B95-D3(BJ)": 165.3, "PBE0-D3(BJ)": 166.9, "r²SCAN-D4": 174.3}, {"member": "SiH(N(CH3)2)3 + Si2H6 → CH3N(CH3)SiH(SiH3)N(CH3)CH3 + SiH3N(CH3)2", "ωB97M-V": 159.8, "PW6B95-D3(BJ)": 148.7, "PBE0-D3(BJ)": 154.7, "r²SCAN-D4": 164.3}, {"member": "Sn(N(CH3)2)4 + Si2H6 → Sn(N(CH3)2)3(SiH3) + SiH3N(CH3)2", "ωB97M-V": 73.7, "PW6B95-D3(BJ)": 61.2, "PBE0-D3(BJ)": 66.0, "r²SCAN-D4": 66.9}, {"member": "Ta((CH3)3CN)(N(CH3)2)3 + Si2H6 → Ta((CH3)3CN)(N(CH3)2)2(SiH3) + SiH3N(CH3)2", "ωB97M-V": 51.5, "PW6B95-D3(BJ)": 37.5, "PBE0-D3(BJ)": 43.5, "r²SCAN-D4": 52.8}, {"member": "Ta(N(CH3)2)5 + Si2H6 → Ta(N(CH3)2)4(SiH3) + SiH3N(CH3)2", "ωB97M-V": 91.9, "PW6B95-D3(BJ)": 73.4, "PBE0-D3(BJ)": 91.0, "r²SCAN-D4": 98.9}, {"member": "Ti(N(CH3)2)2Cl2 + Si2H6 → Ti(N(CH3)2)(SiH3)Cl2 + SiH3N(CH3)2", "ωB97M-V": 100.1, "PW6B95-D3(BJ)": 82.1, "PBE0-D3(BJ)": 92.0, "r²SCAN-D4": 103.2}, {"member": "Ti(N(CH3)2)3Cp + Si2H6 → Ti(N(CH3)2)2(SiH3)Cp + SiH3N(CH3)2 (Cp is cyclopentadienyl, C5H5)", "ωB97M-V": 114.7, "PW6B95-D3(BJ)": 92.4, "PBE0-D3(BJ)": 112.0, "r²SCAN-D4": 122.7}, {"member": "Ti(N(CH3)2)4 + Si2H6 → Ti(N(CH3)2)3(SiH3) + SiH3N(CH3)2", "note": "Its own record has doubts.", "ωB97M-V": 77.0, "PW6B95-D3(BJ)": 56.6, "PBE0-D3(BJ)": 73.5, "r²SCAN-D4": 81.4}, {"member": "V(N(CH3)2)4 + Si2H6 → V(N(CH3)2)3(SiH3) + SiH3N(CH3)2", "ωB97M-V": 97.0, "PW6B95-D3(BJ)": 75.9, "PBE0-D3(BJ)": 90.1, "r²SCAN-D4": 94.6}, {"member": "W((CH3)3CN)2(N(CH3)2)2 + Si2H6 → W((CH3)3CN)2(N(CH3)2)(SiH3) + SiH3N(CH3)2", "ωB97M-V": 73.5, "PW6B95-D3(BJ)": 58.2, "PBE0-D3(BJ)": 64.4, "r²SCAN-D4": 72.5}, {"member": "Zr(N(CH3)2)4 + Si2H6 → Zr(N(CH3)2)3(SiH3) + SiH3N(CH3)2", "ωB97M-V": 38.6, "PW6B95-D3(BJ)": 22.9, "PBE0-D3(BJ)": 36.0, "r²SCAN-D4": 45.6}], "agreement": {"margin": 4.0, "all methods": {"on_each_member's_sign": {"agree": 18, "disagree": 0}, "on_each_pair's_order": {"agree": 133, "disagree": 6, "too_close_to_tell": 14}}, "PW6B95-D3(BJ) against ωB97M-V": {"on_each_member's_sign": {"agree": 18, "disagree": 0}, "on_each_pair's_order": {"agree": 140, "disagree": 0, "too_close_to_tell": 13}, "mean_difference": -15.3, "mean_absolute_difference_as_percent_of_the_mean_size": 19.2, "mean_absolute_difference_in_changes_between_members_as_percent_of_their_mean_size": 11.7}, "PBE0-D3(BJ) against ωB97M-V": {"on_each_member's_sign": {"agree": 18, "disagree": 0}, "on_each_pair's_order": {"agree": 135, "disagree": 0, "too_close_to_tell": 18}, "mean_difference": -5.61, "mean_absolute_difference_as_percent_of_the_mean_size": 7.0, "mean_absolute_difference_in_changes_between_members_as_percent_of_their_mean_size": 8.2}, "r²SCAN-D4 against ωB97M-V": {"on_each_member's_sign": {"agree": 18, "disagree": 0}, "on_each_pair's_order": {"agree": 136, "disagree": 3, "too_close_to_tell": 14}, "mean_difference": 2.31, "mean_absolute_difference_as_percent_of_the_mean_size": 6.1, "mean_absolute_difference_in_changes_between_members_as_percent_of_their_mean_size": 11.8}}}]}